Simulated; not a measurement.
{"formula": "Ba2BiO4", "space_group": "P1", "property": "surface energy and band edges", "of": {"face": "(1 0 -1)", "terminations": ["half a plane of O, with half a plane of Bi at 0.10 Å and O at 0.37 Å beneath it as cut", "half a plane of Bi, with half a plane of O at 0.08 Å and BaO at 0.32 Å beneath it as cut"]}, "method": {"name": "r²SCAN on a slab", "program": "dft"}, "notes": ["The cut isn't flat, but goes round some atoms.", "The slab's two sides differ, so its energy and stress are their means, and any pair of numbers is in the order of the terminations.", "The slab is bare and stoichiometric. A learned potential (PET-OMat) chose its cut and starting positions, from which r²SCAN relaxed it, with its middle held.", "The values leave out spin–orbit coupling."], "caution": "Some of these results are doubtful; see the notes after them.", "structure": {"cell": {"a": 6.223, "b": 6.202, "c": 14.113, "alpha": 102.58, "beta": 102.72, "gamma": 90.15}, "sites": [["Ba", "1a", 0, 0, 0], ["Ba", "1a", 0.0765, 0.5949, 0.2049], ["Ba", "1a", 0.2571, 0.7192, 0.4988], ["Ba", "1a", 0.3608, 0.33, 0.7046], ["Ba", "1a", 0.4715, 0.4784, 0.9981], ["Ba", "1a", 0.6008, 0.0655, 0.2035], ["Ba", "1a", 0.7262, 0.2461, 0.4979], ["Ba", "1a", 0.8286, 0.8477, 0.7054], ["Bi", "1a", 0.1631, 0.1576, 0.3516], ["Bi", "1a", 0.413, 0.9102, 0.8515], ["Bi", "1a", 0.6667, 0.6575, 0.3515], ["Bi", "1a", 0.916, 0.408, 0.8518], ["O", "1a", 0.0535, 0.4441, 0.023], ["O", "1a", 0.0491, 0.0437, 0.1922], ["O", "1a", 0.1678, 0.1463, 0.8376], ["O", "1a", 0.1688, 0.6629, 0.84], ["O", "1a", 0.2688, 0.275, 0.5112], ["O", "1a", 0.3658, 0.8406, 0.6916], ["O", "1a", 0.3941, 0.3863, 0.3307], ["O", "1a", 0.4061, 0.9184, 0.3534], ["O", "1a", 0.4531, -0.003, 0.0111], ["O", "1a", 0.63, 0.6256, 0.1806], ["O", "1a", 0.6601, 0.1586, 0.8648], ["O", "1a", 0.6593, 0.6765, 0.8617], ["O", "1a", 0.7124, 0.6956, 0.5205], ["O", "1a", 0.7844, 0.2838, 0.683], ["O", "1a", 0.9218, 0.398, 0.3492], ["O", "1a", 0.9362, 0.9281, 0.3752]], "relaxed_in": "r²SCAN", "starting_structure": "a guess, made by putting other elements into another crystal's structure, and relaxing or resizing it with learned potentials", "slab": {"atoms": 168, "thickness_A": 18.2, "surface_cell": {"a": 12.4, "b": 14.12, "gamma": 77.3}}}, "values": {"mean_surface_energy_J_per_m2": null, "ionisation_energy_eV": null, "electron_affinity_eV": null}, "ground_state": {"method": "r²SCAN", "program": "dft", "energy_above_hull_meV_per_atom": 0, "magnetic_order": "none"}, "notes_on_the_results": {"notes": ["More than 3.5 Å below the face, neighbouring atoms move 0.6 Å against each other as the slab relaxes, so it may no longer be a piece of this crystal. So its figures are unreliable, and none is given as a value.", "The cut breaks 16.4 Ba–O (2.73 to 3.09 Å) and 5.9 Bi–O (2.12 to 2.31 Å) bonds per nm², besides 2.3 Ba–O (3.44 to 3.57 Å) contacts, for the two new faces together.", "The remaining notes are on the crystal's structure and ground state.", "In r²SCAN, a gap as narrow as this crystal's is often half the real one, or less."], "on_the_method": {"known_error": "None applies, since it gives no value."}}, "run_times": {"this_property": ["The learned potential PET-OMat, first guess at the structure, which DFT may not use (28 atoms): 10 s on 4 vCPUs (AMD EPYC).", "The learned potential PET-OMat, screening and relaxations of candidate slabs, 4 runs (at most 128 atoms): from 2.2 min (1 face) to 12 min (16 faces) on 16 vCPUs (AMD EPYC), summing to 24 min.", "r²SCAN single point, 29 runs: from 30 s (28 atoms, 25 k-points, cell with vacuum) to 30 min (168 atoms, 20 k-points, cell with vacuum) on 16 vCPUs, summing to 3.7 h.", "r²SCAN single point (28 atoms, 9 k-points, cell with vacuum): 43 s on 4 vCPUs (AMD EPYC).", "r²SCAN relaxation in a fixed cell, 11 runs (cell with vacuum): from 55 s (28 atoms, 16 k-points, 8 steps) to 21 min (168 atoms, 9 k-points, 14 steps) on 16 vCPUs (AMD EPYC), summing to 85 min.", "r²SCAN single point with band energies, 6 runs: from 22 s (28 atoms, 36 k-points, bands at 1 k-point) to 22 min (168 atoms, 20 k-points, bands at 14 k-points, cell with vacuum) on 16 vCPUs (AMD EPYC), summing to 66 min.", "HSE06 single point with band energies (28 atoms, 32 k-points, bands at 4 k-points): 93 s on 32 vCPUs (AMD EPYC).", "HSE06 single point (28 atoms, 9 k-points, cell with vacuum): 12 min on 16 vCPUs (AMD EPYC).", "HSE06 single point (112 atoms, 4 k-points, cell with vacuum): 2.0 h on 32 vCPUs (AMD EPYC).", "Together these used 174 vCPU-hours.", "These runs were for 7 cuts of its faces together."]}}